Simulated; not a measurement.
{"formula": "BaAgB9O15", "space_group": "R3c", "property": "orbital make-up of the electronic states", "method": {"name": "r²SCAN, with Löwdin's projections of the states", "program": "our DFT code", "known_error": "In our tests on 61 crystals, our DFT code and VASP agreed within 0.05 eV on a centre and 1 point on a share nine times in ten, but another choice of orbitals often changes a share by 10 to 60% of itself, and typically moves a centre by 0.1 eV, or by 0.3 for an early metal's d and 0.7 for a metal's p."}, "notes": ["Our DFT code projects the states on free atoms' orbitals, made orthogonal by Löwdin's method, and our own script averages over energy, so counts and shares are approximate.", "A shell's centre is the mean energy of the middle 80% of its filled states, over all its element's atoms, and its marks are the means around their 10% and 90% points. Its count includes its share of the bonds, so a formally empty shell has one too.", "What a shell has below the lowest energy that is counted, as in the 2s bands of N, O and F, is left out, so its count can be short.", "Energies are from the valence-band top, and states are counted down to −12 eV, or −17 for Ba 5p. A shell may have gaps between its marks, so its centre is a mean and needn't be a level. Weight in a distant band can pull a mark far out, and the centre too.", "The shares of the highest filled and the lowest empty state are means over any states that are degenerate with them. Those within 0.3 eV can differ, since a flatter band nearby can outweigh that state.", "The empty d shell of Ba is projected on for the shares, and not for the counts.", "The d shell of Ba is wide enough to take in part of the neighbours' states, so its weight in the filled states can be too high.", "These states are calculated without spin–orbit coupling, which would split Ba 5p.", "The remaining notes are on the crystal's structure and ground state.", "r²SCAN puts Cu's and Ag's filled d levels too high, so such a compound's gap is typically 0.8 to 1.5 eV too narrow, and can close."], "caution": "Some of these results are doubtful; see the notes after them.", "values": {"filled_shells": {"Ag 4d": {"electrons_per_atom": 9.9, "centre_eV": -0.73, "lower_mark_eV": -2.5, "upper_mark_eV": 0.0}, "Ba 5p": {"electrons_per_atom": 6.0, "centre_eV": -10.97, "lower_mark_eV": -11.1, "upper_mark_eV": -10.2}, "B 2p": {"electrons_per_atom": 1.1, "centre_eV": -5.7, "lower_mark_eV": -8.3, "upper_mark_eV": -3.0}, "O 2p": {"electrons_per_atom": 4.9, "centre_eV": -3.83, "lower_mark_eV": -8.1, "upper_mark_eV": -1.3}}, "shares_within_0.3_eV_of_the_valence_band_top_percent": {"Ag 4d": 70, "O 2p": 27, "B 2p": 1, "the rest": 3}, "shares_within_0.3_eV_of_the_conduction_band_bottom_percent": {"Ba 5d": 9, "O 2p": 7, "B 2p": 2, "Ag 4d": 1, "the rest": 81}, "shares_of_the_highest_filled_state_percent": {"Ag 4d": 66, "O 2p": 30, "B 2p": 1, "the rest": 3}, "shares_of_the_lowest_empty_state_percent": {"Ba 5d": 6, "O 2p": 5, "B 2p": 1, "Ag 4d": 1, "the rest": 87}}, "structure": {"cell": {"a": 11.238, "c": 17.462}, "sites": [["Ag", "6a", 0, 0, 0.009], ["Ba", "6a", 0, 0, 0.2153], ["B", "18b", 0.0539, 0.4504, 0.0374], ["B", "18b", 0.1075, 0.3351, 0.7636], ["B", "18b", 0.1188, 0.3804, 0.1528], ["O", "18b", 0.0082, 0.2522, 0.1481], ["O", "18b", 0.0866, 0.4097, 0.3804], ["O", "18b", 0.094, 0.5353, 0.976], ["O", "18b", 0.1507, 0.4744, 0.0936], ["O", "18b", 0.2041, 0.4272, 0.2143]], "relaxed_in": "r²SCAN", "starting_structure": "a guess, made by putting other elements into another crystal's structure, and relaxing or resizing it with learned potentials"}, "ground_state": {"method": "r²SCAN", "program": "our DFT code", "energy_above_hull_meV_per_atom": 0, "magnetic_order": "none"}, "notes_on_the_results": {"notes": ["The highest energy at which Ba 5p holds most of the states is −10.93 eV, and the next band begins 1.30 eV above that.", "The rest of the states lies in shells that aren't named, such as most elements' outer s, or in no orbital, as between the atoms. At the conduction-band bottom it is so large that the named shells are a poor description. Most metals' empty p shells aren't projected on, so their neighbours' counts and shares take in part of that weight."]}, "run_times": {"this_property": ["Our DFT code, r²SCAN single point with density of states, 2 runs (52 atoms, 3×3×3 k-mesh, 7×7×7 k-mesh for the density of states): 1.9 to 2.8 min each on 16 vCPUs (AMD EPYC).", "Of these, the runs added for the analysis of the shells (methods run: r²SCAN) used 31 vCPU-minutes.", "Of these, the runs added for the analysis of the band edges (methods run: r²SCAN) used 44 vCPU-minutes.", "A calculation may also rest on runs that weren't added for it."]}}